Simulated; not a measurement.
{"formula": "YMnSi2", "space_group": "Cmcm", "property": "altermagnetism and spin splitting", "method": {"name": "r²SCAN", "program": "dft", "known_error": "Its classing of a given order agreed with a second analysis for all 137 antiferromagnets in our tests, so it is as sure as the calculated order and structure."}, "notes": ["The remaining notes are on the crystal's structure and ground state.", "r²SCAN can give a metal moments that are too large, or that the real one lacks, and can choose the wrong order."], "caution": "The crystal's structure or ground state is in some doubt; see the notes after the results.", "values": {"is_altermagnet": false, "largest_spin_moment_within_a_sphere_μB": 2.27}, "structure": {"cell": {"a": 3.931, "b": 17.389, "c": 3.931}, "sites": [["Y", "4c", 0, 0.1007, 0.25], ["Mn", "4c", 0, 0.7494, 0.25], ["Si", "4c", 0, 0.3265, 0.25], ["Si", "4c", 0, 0.4644, 0.25]], "relaxed_in": "r²SCAN", "starting_structure": "a guess, made by putting other elements into another crystal's structure, and relaxing or resizing it with learned potentials"}, "ground_state": {"method": "r²SCAN", "program": "dft", "energy_above_hull_meV_per_atom": 0, "magnetic_order": "antiferromagnetic", "kind_of_order_is_decided_in_this_method": false}, "notes_on_the_results": {"notes": ["In the calculated order, spins are parallel out to 8.79 Å, and opposed in all of the Mn–Mn pairs at 8.89 Å and in all at 8.91 Å. The real crystal's pattern can be another.", "It isn't an altermagnet, since a translation takes one spin's atoms to the other's, which makes the two spins' bands the same at every k-point. None of the orders that were searched is one.", "The remaining notes are on the crystal's structure and ground state.", "The magnetic order is undecided, since the lowest states are too close to rank with confidence."]}}